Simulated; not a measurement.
{"formula": "Fr2PbS2", "space_group": "P2_1/c", "property": "Bader charges", "method": {"name": "r²SCAN+rVV10, with Bader's analysis of the density", "program": "our DFT code", "known_error": "In our tests on over 100 crystals, our DFT code's and VASP's mean charges of an element differed by 0.01 e in the median, and by about 0.3 e at most, in perchlorates, where our DFT code's match a calculation with all the electrons."}, "notes": ["Sites are numbered by element in the order of the structure's list, and are given only where an element's atoms differ by 0.05 e or more.", "A Bader charge is not an oxidation state: in a salt it's usually smaller, and in an alloy it also counts how the atoms share the space.", "Our own script averages the atoms' charges, and gives any maximum of the density on a bond between two like atoms of a non-metal or metalloid to those atoms.", "The values leave out spin–orbit coupling.", "The remaining notes are on the crystal's structure and ground state.", "Nearly all the compounds of Fr from which the hull is built are copies of like elements' compounds, so a missing competing phase is likelier than usual.", "The gap in r²SCAN+rVV10 is typically 20 to 30% too narrow, by our tests.", "With spin–orbit coupling a gap in r²SCAN+rVV10 is usually too narrow, so it needn't be nearer the real one than the gap without."], "caution": "The crystal's structure or ground state is in some doubt; see the notes after the results.", "structure": {"cell": {"a": 10.15, "b": 8.858, "c": 9.152, "beta": 107.07}, "sites": [["Fr", "4e", 0.062, 0.2148, 0.0343], ["Fr", "4e", 0.3203, 0.6459, 0.9685], ["Pb", "4e", 0.358, 0.1197, 0.8756], ["S", "4e", 0.1413, 0.5498, 0.252], ["S", "4e", 0.4299, 0.4717, 0.6713]], "relaxed_in": "r²SCAN+rVV10", "starting_structure": "a guess, made by putting other elements into another crystal's structure, with its cell estimated from like compounds, by learned potentials and a fit to DFT's volumes"}, "values": {"mean_charges_e": {"Fr": 0.79, "Pb": 0.77, "S": -1.17}, "charges_of_unlike_sites_e": {"S1": -1.25, "S2": -1.1}, "mean_basin_volumes_Å3": {"Fr": 44.4, "Pb": 31.8, "S": 37.8}}, "ground_state": {"method": "r²SCAN+rVV10", "program": "our DFT code", "energy_above_hull_meV_per_atom": 0, "magnetic_order": "none"}, "notes_on_the_results": {"notes": ["The remaining notes are on the crystal's structure and ground state.", "The crystal's relaxation moved far from the starting structure."]}, "run_times": {"this_property": ["Our DFT code, r²SCAN+rVV10 single point with Bader charges (20 atoms, 60 k-points): 48 s on 16 vCPUs (Intel Xeon)."]}}